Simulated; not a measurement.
{"series": "Ru in place of W at the dislocations of W", "what_changes": "the dislocation", "about": "These values are gathered from the members' own records, and the series may have further members that aren't given here. A pair of members is compared in the methods that have both. The methods disagree on it if two put it in opposite orders, each by more than any stated margin, and it's otherwise too close to tell if one is within that margin. Signs are counted likewise. A percentage is null where the mean size is within the margin. Agreement between methods doesn't show that they're right.", "quantities": [{"quantity": "the binding energy at the best place found, in eV (positive for attraction)", "methods_and_checks": ["Plane-wave PAW DFT, on periodic arrays of dislocations 1 to 4 nm apart. PBEsol relaxed the structures, or RPBE those of Fe, Co and Ni, and the other methods are single points. This kind of calculation narrowly missed its check against measurements. r²SCAN gave 9 of 13 bindings within a factor of 1.5 (median error 18%), while H in Al, N in Fe, O in Ta and Ag in Al were 36 to 70% too weak. Differences between like cases had 13 of 16 signs right, but a median error of 53%, where 50% was allowed. That covers only the hosts Al, Fe, Ni, Cu, Ag, Ta and W."], "members": [{"member": "1/2⟨111⟩ 71° mixed dislocation", "PBEsol": 1.1, "r²SCAN": 1.13, "RPBE": 1.04}, {"member": "1/2⟨111⟩ edge dislocation", "PBEsol": 1.25, "r²SCAN": 1.35, "RPBE": 1.21}, {"member": "1/2⟨111⟩ screw dislocation", "PBEsol": 0.77, "r²SCAN": 0.76, "RPBE": 0.73}, {"member": "⟨100⟩ edge dislocation", "PBEsol": 1.61, "r²SCAN": 1.69, "RPBE": 1.54}], "agreement": {"margin": 0.03, "all methods": {"on_each_member's_sign": {"agree": 4, "disagree": 0}, "on_each_pair's_order": {"agree": 6, "disagree": 0}}, "r²SCAN against PBEsol": {"on_each_member's_sign": {"agree": 4, "disagree": 0}, "on_each_pair's_order": {"agree": 6, "disagree": 0}, "mean_difference": 0.05, "mean_absolute_difference_as_percent_of_the_mean_size": 4.7, "mean_absolute_difference_in_changes_between_members_as_percent_of_their_mean_size": 14.2}, "RPBE against PBEsol": {"on_each_member's_sign": {"agree": 4, "disagree": 0}, "on_each_pair's_order": {"agree": 6, "disagree": 0}, "mean_difference": -0.0525, "mean_absolute_difference_as_percent_of_the_mean_size": 4.4, "mean_absolute_difference_in_changes_between_members_as_percent_of_their_mean_size": 4.1}}}]}